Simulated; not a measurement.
{"property": "binding of a point defect to a dislocation", "host": "Au", "host_structure": "fcc", "dislocation": "1/2⟨110⟩ edge dislocation", "burgers_vector": "1/2⟨110⟩, 2.89 Å long", "line": "⟨112⟩", "glide_plane": "{111}", "defect": "W in place of Au", "series": ["Substitutes for Au, and its vacancy, at the 1/2⟨110⟩ edge dislocation in Au, by defect", "W in place of Au at the dislocations of Au, by dislocation", "Substitutional W at the 1/2⟨110⟩ edge dislocation in fcc elements, by host"], "definition": "The defect's energy in the perfect crystal less that at its best place found at the core, each over the same cell without it, so that a positive value means attraction. The defect is defined by the atoms added and removed, and may take any shape.", "cell": "A periodic cell of 744 atoms, 10.0 Å long along the line, has two straight dislocations of opposite sign. Each lies 26 Å from the nearest other, and the cell was strained to cancel its mean normal stresses across the line, which leaves shear stresses of up to 0.5 GPa. Like dislocations repeat every 45 Å on a glide plane, which makes a split or spread core narrower than a lone one. One dislocation takes the defect.", "method": "Plane-wave PAW DFT in our DFT code, at 0 K, with no vibrations or spin–orbit coupling. Every run has a cutoff of 330 eV (the middle of its fade, and below the program's default for many elements), with our DFT code's larger frozen core for Au, and Gaussian smearing of 0.25 eV. PBEsol relaxed the structures, at its own lattice. The values in r²SCAN and RPBE are single points on those, scaled to each one's own volume. Each supercell's energy follows our DFT code's search for lower electronic states, magnetic ones included. The reference is a perfect supercell of 288 atoms with the same length along the line. Forces are under 0.02 eV/Å, with the atoms over 12 Å across the line from the defect held, on a 1×1×2 k-mesh that is shifted by a quarter step. Half-shifted meshes of 2×2×6 and 3×3×6 in the two cells, run from the same moments with no new search, change PBEsol's binding by -0.02 eV, which is added to each method's value. They also decide between places within 0.08 eV.", "search": "At the core the learned potential PET-MAD made 38 relaxations, from unlike sites and from random leaps. DFT relaxed 6 structures: the lowest of those and some sites picked for their strain or bonding. The perfect crystal was searched likewise, with 1 in DFT.", "known_errors": "This kind of calculation narrowly missed its check against measurements. r²SCAN gave 9 of 13 bindings within a factor of 1.5 (median error 18%), while H in Al, N in Fe, O in Ta and Ag in Al were 36 to 70% too weak. Differences between like cases had 13 of 16 signs right, but a median error of 53%, where 50% was allowed. That covers only the hosts Al, Fe, Ni, Cu, Ag, Ta and W. In a test with embedded-atom potentials, this cell bound a vacancy 16% more strongly in Al and 26% more strongly in Cu than a cell over twice as wide. In 5 DFT repeats, a line at least half as long again changed the binding by 0.015 eV (3%) on average. In 11 random cases, a search twice as wide and from another seed changed none by over 0.03 eV (3%). On nine bindings in Al, Cu, Mo and W, eight of them in smaller cells, r²SCAN in VASP differed by 0.012 eV (2%) on average, and by at most 0.035 eV (9%). On 27 in Al, Nb and Ta it differed by 0.029 eV (4%) on average, and most for Fe, whose moments differed too: by 0.12 eV (14%) in Ta, and by 0.23 eV in Nb, where our DFT code found no binding. In 58 tests of r²SCAN, PBEsol and RPBE on small cells, these settings gave forces within 0.5% of those at 600 eV with the default cores.", "doubts": ["Some of these results are doubtful; see the notes after them."], "binding_energy_eV": {"PBEsol": -0.02, "r²SCAN": 0.01, "RPBE": 0.03}, "agreement": "At least one is within 0.03 eV of zero, so the sign is unsure. They span 0.05 eV, or 250% of their mean size.", "by_place": {"about": "PBEsol's binding at each unlike place that it relaxed, on the relaxations' mesh, plus the finer meshes' change of the best place's binding. So the other rows can be 0.1 eV off.", "columns": ["x from the core's middle (Å)", "y", "the clean site's volume (% over the crystal's)", "nearest atoms", "binding (eV)"], "rows": [[0.0, -0.9, -1.0, "12 Au at 2.74–2.93 Å", -0.02], [15.3, -0.4, 0.0, "12 Au at 2.82–2.86 Å", 0.03, "between the dislocations"], [-1.4, -0.9, -1.1, "12 Au at 2.73–3.02 Å", -0.02], [-5.5, -0.9, -1.3, "11 Au at 2.72–2.87 Å", -0.04], [-4.2, -0.9, -1.4, "11 Au at 2.73–2.88 Å", -0.05], [-4.7, 1.6, 5.3, "12 Au at 2.75–3.25 Å", -0.24]]}, "structures_in_PBEsol": {"about": "Of the main states. Atoms are given in Å from the guest, with z along the line, and at the core y normal to {111}. The crystal's nearest neighbours are 2.89 Å apart. A Löwdin charge depends on its basis, and suits only a comparison of the two places.", "clean_core": {"atoms_unlike_the_crystal's_by_common_neighbour_analysis_in_5.00_ang_of_line": {"hcp": 10, "other": 9}}, "at_the_core": {"ang_from_the_core's_middle": 0.9, "side": "the extra half-plane's (compressed)", "clean_site's_Voronoi_volume_percent_over_the_crystal's": -1.0, "nearest_atoms": "12 Au at 2.74–2.93 Å", "ang_off_its_site": 0.06, "host_atoms_that_moved_over_0.3_bonds": 0, "Lowdin_charge_e": -0.2, "moment_added_to_the_cell_muB": 0.0, "atoms": ["W 0.00 0.00 0.00", "Au -2.73 0.02 0.05", "Au 2.74 0.02 0.04", "Au 0.00 2.34 1.52", "Au -1.36 0.01 -2.46", "Au 1.36 0.01 -2.47", "Au 1.38 0.02 2.46", "Au -1.37 0.02 2.46", "Au 1.39 -2.36 -0.74", "Au -1.39 -2.36 -0.74", "Au 0.00 -2.37 1.71", "Au 1.45 2.35 -0.95", "Au -1.46 2.36 -0.95", "Au 0.00 -2.43 -3.28", "Au 2.82 -2.44 1.80", "Au -2.83 -2.43 1.80", "Au 3.18 2.40 1.46", "Au -3.19 2.41 1.45", "Au -0.01 2.39 -3.54"]}, "in_the_perfect_crystal": {"nearest_atoms": "12 Au at 2.83–2.85 Å", "ang_off_its_site": 0.0, "host_atoms_that_moved_over_0.3_bonds": 0, "Lowdin_charge_e": -0.18, "moment_added_to_the_cell_muB": 0.0, "atoms": ["W 0.00 0.00 0.00", "Au 0.00 -2.32 1.63", "Au 0.00 2.32 -1.63", "Au 2.84 0.00 0.00", "Au 1.42 -2.31 -0.83", "Au -1.42 2.32 0.83", "Au -1.42 0.00 2.46", "Au -2.84 0.00 0.00", "Au -1.42 -2.32 -0.83", "Au 1.41 0.00 -2.46", "Au 1.42 0.00 2.46", "Au -1.42 0.00 -2.47", "Au 1.42 2.32 0.83", "Au 2.92 -2.38 1.67", "Au -2.92 -2.38 1.68", "Au -2.91 2.38 -1.68", "Au 2.92 2.38 -1.68", "Au 0.00 2.38 3.37", "Au 0.00 -2.38 -3.38"]}}, "notes_on_the_results": {"doubts": ["The defect is hardly bound or is repelled, so the value is only that of the best place tried, 1 Å from the core's middle, and would tend to zero farther out."]}, "run_times": ["PBEsol relaxation of the host alone in the dipole's cell, with a search for lower electronic states, in our DFT code (744 atoms): 308 s on one H100.", "a search of a defect's sites and shapes, with the learned potential PET-MAD, 2 runs (288 to 744 atoms): 130 to 314 s each on 16 vCPUs (AMD EPYC).", "PBEsol relaxation of the defect in the dipole's cell, with a search for lower electronic states, in our DFT code, 6 runs (744 atoms): 273 to 323 s each on one H100.", "PBEsol single point of the host alone in the dipole's cell, on a finer mesh, in our DFT code (744 atoms): 249 s on one H100.", "PBEsol single point of the defect in the dipole's cell, on a finer mesh, in our DFT code, 3 runs (744 atoms): 166 to 172 s each on one H100.", "r²SCAN single point of the defect in the dipole's cell, with a search for lower electronic states, in our DFT code (744 atoms): 565 s on one H100.", "r²SCAN single point of the host alone in the dipole's cell, with a search for lower electronic states, in our DFT code (744 atoms): 338 s on one H100.", "RPBE single point of the defect in the dipole's cell, with a search for lower electronic states, in our DFT code (744 atoms): 348 s on one H100.", "RPBE single point of the host alone in the dipole's cell, with a search for lower electronic states, in our DFT code (744 atoms): 200 s on one H100.", "PBEsol relaxation of the host alone in the perfect supercell, with a search for lower electronic states, in our DFT code (288 atoms): 30 s on one H100.", "PBEsol relaxation of the defect in the perfect supercell, with a search for lower electronic states, in our DFT code (288 atoms): 38 s on one H100.", "PBEsol single point of the host alone in the perfect supercell, on a finer mesh, in our DFT code (288 atoms): 30 s on one H100.", "PBEsol single point of the defect in the perfect supercell, on a finer mesh, in our DFT code (288 atoms): 35 s on one H100.", "r²SCAN single point of the defect in the perfect supercell, with a search for lower electronic states, in our DFT code (288 atoms): 70 s on one H100.", "r²SCAN single point of the host alone in the perfect supercell, with a search for lower electronic states, in our DFT code (288 atoms): 42 s on one H100.", "RPBE single point of the defect in the perfect supercell, with a search for lower electronic states, in our DFT code (288 atoms): 68 s on one H100.", "RPBE single point of the host alone in the perfect supercell, with a search for lower electronic states, in our DFT code (288 atoms): 31 s on one H100."]}